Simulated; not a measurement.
{"property": "segregation of a dopant, solute or vacancy to a planar fault", "host": "InSb", "host_structure": "zinc-blende", "fault": "intrinsic stacking fault on (1 1 1)", "guest": "Tl on a site of In, neutral", "series": ["Guests on sites of In at the intrinsic stacking fault on (1 1 1) in zinc-blende InSb"], "definition": "A segregation energy is that of the cell with the guest at a site, less that with it at the reference, 8.1 Å from the fault's middle. A negative one means that the fault binds the guest. The record is for this charge alone, which needn't be the stable one.", "method": "r²SCAN in VASP 6.6.1, with plane waves and PAW, in a fixed periodic cell of 120 sites, in which the faults lie 19 Å apart and the guest 16.1 Å from its images. The learned potential PET-MAD, which knows no charge, relaxed 20 starts, with the guest or its neighbours pushed off each site. r²SCAN relaxed every atom, from each ideal site, shaken and without symmetry. It took the PAW files Sb_GW, In and Tl_d, and our own optimiser moved the atoms. Any Bader charges are critic2's, on VASP's grid, and any moments are within the PAW spheres. The plane waves had a cutoff of 350 eV, with Gaussian smearing of 0.01 eV, and energies are taken to zero width. The k-mesh was 2×2×1, shifted off Γ. Each final structure was run with and without spin, unless it had closed shells and a gap of over 0.4 eV, and the lower state kept. HSE06 and PBEsol repeated the main sites as single points on r²SCAN's structures, at 350 and 350 eV. The structures were scaled by 0.996 for PBEsol, which brings the pure host to that functional's own volume. HSE06 began from r²SCAN's spin, at the one k-point (¼, ¼, ¼) and with a coarser grid for the orbitals, and its energies add r²SCAN's change from those to its own mesh and grid. There is no spin–orbit coupling, and no vibration or temperature. Neighbours are listed out to 3.47 Å, or to 1.22 times the nearest one's distance if that is more. The clean fault's and the perfect crystal's values are from smaller cells, with their own meshes and cutoffs.", "known_errors": "No segregation energy has been checked against a measurement. Wider or longer cells moved ten guests' energies by 0.003 eV (3%) on average, and at most by 0.019. A search with about three times the starts, and harder shakes, changed one of 32 cases drawn at random by over 0.01 eV: an interstitial H, by 0.08. None of those guests had a lone pair. Any checks and tests that are quoted were made in another program, our DFT code, on like cells. On 33 cases in semiconductors, the two programs' segregation energies differed on average by 0.005 eV (2%) in r²SCAN and 0.004 (2%) in HSE06, and at most by 0.04 of 1.5 eV.", "segregation_energy_on_the_site_nearest_the_fault's_middle_eV": {"r2SCAN": 0.001, "HSE06": 0.0, "PBEsol": 0.004}, "agreement": "Every method is within 0.01 of zero.", "lowest_site_near_the_fault": {"height_ang": -3.33, "segregation_energy_eV": {"r2SCAN": -0.004, "HSE06": -0.004, "PBEsol": -0.003}}, "sites": [{"height_ang": 0.48, "segregation_energy_eV": {"r2SCAN": 0.001, "HSE06": 0.0, "PBEsol": 0.004}, "r2SCAN": {"without_the_guest": {"stacking": "hexagonal", "neighbours_ang": "3 Sb at 2.844, 1 Sb at 2.854"}, "neighbours_ang": "3 Sb at 2.883, 1 Sb at 2.892", "move_off_the_site_ang": 0.01, "bader_charge_e": 0.2, "gap_on_a_mesh_that_misses_the_band_edges_eV": 1.18}}, {"height_ang": -3.33, "segregation_energy_eV": {"r2SCAN": -0.004, "HSE06": -0.004, "PBEsol": -0.003}, "r2SCAN": {"without_the_guest": {"stacking": "hexagonal", "neighbours_ang": "3 Sb at 2.843, 1 Sb at 2.855"}, "neighbours_ang": "3 Sb at 2.881, 1 Sb at 2.894", "move_off_the_site_ang": 0.01, "bader_charge_e": 0.2, "gap_on_a_mesh_that_misses_the_band_edges_eV": 1.18}}, {"height_ang": 4.28, "segregation_energy_eV": {"r2SCAN": 0.003}, "r2SCAN": {"without_the_guest": {"stacking": "cubic", "neighbours_ang": "4 Sb at 2.843"}, "neighbours_ang": "4 Sb at 2.882", "move_off_the_site_ang": 0.01, "bader_charge_e": 0.2, "gap_on_a_mesh_that_misses_the_band_edges_eV": 1.2}}, {"height_ang": -7.12, "segregation_energy_eV": {"r2SCAN": -0.004}, "r2SCAN": {"without_the_guest": {"stacking": "cubic", "neighbours_ang": "4 Sb at 2.842"}, "neighbours_ang": "3 Sb at 2.879, 1 Sb at 2.883", "move_off_the_site_ang": 0.01, "bader_charge_e": 0.2, "gap_on_a_mesh_that_misses_the_band_edges_eV": 1.22}}, {"height_ang": 8.07, "role": "the reference", "stands_at_eV": 0.0, "r2SCAN": {"without_the_guest": {"stacking": "cubic", "neighbours_ang": "4 Sb at 2.842"}, "neighbours_ang": "4 Sb at 2.879", "move_off_the_site_ang": 0.01, "bader_charge_e": 0.2, "gap_on_a_mesh_that_misses_the_band_edges_eV": 1.21}}], "change_in_the_fault's_energy_for_each_percent_of_those_sites_mJ_per_m2": {"about": "It's an estimate for dilute guests spread at random, with no segregation. One part sums the energies on the 3 atomic planes of In nearest the fault, and is uncertain by about 0.1, from the reference alone. The other is from the clean fault's energies in our DFT code under biaxial strains of ±2%, as each per cent changes the lattice by +0.016%, taken as alike along all axes.", "r2SCAN": 0.1, "its_parts": {"from_the_sites": 0.0, "from_the_lattice": 0.1}}, "relaxation_volume_at_the_reference_from_the_cell's_pressure_r2SCAN_ang3": 3.3, "clean_fault_r2SCAN": {"energy_mJ_per_m2": 34.8, "expansion_along_the_normal_ang": 0.02, "volume_for_each_site_ang3": 35.42}, "perfect_crystal_r2SCAN": {"space_group": "F-43m (216)", "unstrained_cell_to_which_the_indices_refer": {"a_ang": 6.566, "b_ang": 6.566, "c_ang": 6.566, "alpha": 90.0, "beta": 90.0, "gamma": 90.0}, "bulk_modulus_at_fixed_shape_and_sites_GPa": 43, "unstrained_gap_on_its_own_denser_mesh_eV": 0.0}, "structures_r2SCAN": {"about": "The atoms are those nearest the guest, in Å from it, with z along the fault's normal.", "cell_ang": [[13.928, -8.041, 0.0], [0.0, 16.083, 0.0], [0.0, 0.0, 18.974]], "at_a_height_of_0.48_ang": ["Tl 0.000 0.000 0.000", "Sb -2.348 -1.361 -0.968", "Sb 0.005 2.714 -0.968", "Sb 2.354 -1.359 -0.968", "Sb 0.006 -0.002 2.892", "In -2.321 4.027 -0.003", "In -4.649 -0.004 -0.004", "In 2.331 4.027 -0.003", "In -2.321 -4.032 -0.003", "In 4.656 -0.005 -0.004", "In 2.331 -4.030 -0.004", "In -2.321 -1.345 3.806", "In 0.005 2.686 3.806", "In 2.334 -1.348 3.805", "In -2.321 -1.345 -3.820", "In 0.004 2.684 -3.820", "In 2.332 -1.347 -3.819", "Sb 0.006 -0.003 -4.755"], "at_the_reference": ["Tl 0.000 0.000 0.000", "Sb -2.351 1.356 -0.955", "Sb 2.353 1.354 -0.954", "Sb 0.002 -0.003 2.880", "Sb 0.002 -2.717 -0.954", "In -2.324 1.340 -3.794", "In 2.330 1.341 -3.793", "In -4.649 -0.004 0.004", "In -2.323 4.026 0.004", "In -2.324 -1.346 3.796", "In 0.003 -2.690 -3.793", "In 0.002 2.683 3.797", "In 2.328 4.026 0.004", "In -2.323 -4.031 0.003", "In 2.329 -1.347 3.797", "In 4.654 -0.004 0.004", "In 2.329 -4.031 0.004"]}, "run_times": ["r²SCAN relaxation of the perfect crystal, in VASP (2 atoms): 174 s on 16 vCPUs (AMD EPYC).", "r²SCAN relaxation of a fault, with single points of it and of the perfect crystal, in VASP (10 atoms): 151 s on 32 vCPUs (Intel Xeon).", "a search of a guest's sites and forms on the learned potential PET-MAD (120 atoms): 60 s on 16 vCPUs (AMD EPYC).", "r²SCAN runs of the wide cell without a guest, in VASP, 2 runs (120 atoms): 815 to 1,441 s each on 32 vCPUs (AMD EPYC).", "r²SCAN relaxation and single point of a guest at one site, in VASP, 5 runs (120 atoms): 687 to 1,264 s each on 32 vCPUs (AMD EPYC, Intel Xeon).", "HSE06 single points on r²SCAN's structures, in VASP, 3 runs (120 atoms): 1,206 to 1,524 s each on 32 vCPUs (AMD EPYC).", "PBEsol search for the perfect crystal's volume, in VASP (2 atoms): 21 s on 16 vCPUs (Intel Xeon).", "PBEsol single points on r²SCAN's structures, in VASP, 3 runs (120 atoms): 162 to 331 s each on 32 vCPUs (AMD EPYC, Intel Xeon)."]}